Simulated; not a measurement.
{"formula": "Bi14O20(SeO4)", "space_group": "P1", "property": "a calculation that gave no result", "of": {"calculation": "a switching path"}, "method": {"name": "a switching path, for the crystal as relaxed in r²SCAN", "program": "The DFT code for the ground state"}, "notes": ["The remaining notes are on the crystal's structure and ground state.", "With spin–orbit coupling a gap in r²SCAN is usually too narrow, so it needn't be nearer the real one than the gap without."], "caution": "The crystal's structure or ground state is in some doubt; see the notes after the results.", "structure": {"cell": {"a": 8.755, "b": 8.754, "c": 10.58, "alpha": 65.84, "beta": 65.64, "gamma": 89.68}, "sites": [["Bi", "1a", 0, 0, 0], ["Bi", "1a", 0.0261, 0.4923, 0.6618], ["Bi", "1a", 0.1148, 0.9327, 0.3511], ["Bi", "1a", 0.195, 0.4067, 0.9978], ["Bi", "1a", 0.2485, 0.8349, 0.6611], ["Bi", "1a", 0.3363, 0.3382, 0.3228], ["Bi", "1a", 0.4034, 0.8052, 0.0038], ["Bi", "1a", 0.5328, 0.7496, 0.3191], ["Bi", "1a", 0.5975, 0.2137, 0.9991], ["Bi", "1a", 0.6787, 0.7162, 0.6656], ["Bi", "1a", 0.7429, 0.1468, 0.3222], ["Bi", "1a", 0.8096, 0.6212, 0.9772], ["Bi", "1a", 0.9036, 0.0599, 0.6654], ["Bi", "1a", 0.9375, 0.5533, 0.3202], ["Se", "1a", 0.4727, 0.3047, 0.6339], ["O", "1a", 0.0068, 0.8783, 0.8196], ["O", "1a", 0.0722, 0.5804, 0.816], ["O", "1a", 0.0883, 0.3988, 0.4189], ["O", "1a", 0.1357, 0.7681, 0.1738], ["O", "1a", 0.1605, 0.0331, 0.5096], ["O", "1a", 0.2257, 0.7324, 0.5079], ["O", "1a", 0.2671, 0.2491, 0.6884], ["O", "1a", 0.2891, 0.2733, 0.1692], ["O", "1a", 0.349, 0.6495, 0.9065], ["O", "1a", 0.4697, 0.6052, 0.154], ["O", "1a", 0.4694, 0.9471, 0.1637], ["O", "1a", 0.4985, 0.4522, 0.6872], ["O", "1a", 0.5518, 0.1386, 0.7086], ["O", "1a", 0.5748, 0.387, 0.4425], ["O", "1a", 0.5854, 0.9028, 0.4181], ["O", "1a", 0.6457, 0.2768, 0.1508], ["O", "1a", 0.7072, 0.8192, 0.8223], ["O", "1a", 0.7678, 0.518, 0.8181], ["O", "1a", 0.7994, 0.7849, 0.1483], ["O", "1a", 0.8477, 0.1564, 0.9055], ["O", "1a", 0.8627, 0.9763, 0.5076], ["O", "1a", 0.9225, 0.6751, 0.5075], ["O", "1a", 0.9592, 0.0896, 0.1767], ["O", "1a", 0.9791, 0.4582, 0.1481]], "relaxed_in": "r²SCAN", "starting_structure": "a guess, made by putting other elements into another crystal's structure, and relaxing or resizing it with learned potentials"}, "ground_state": {"method": "r²SCAN", "program": "dft", "energy_above_hull_meV_per_atom": 0, "magnetic_order": "none"}, "notes_on_the_results": {"notes": ["The polarisation would be the change from a reference, a non-polar structure halfway to the reversed crystal, and each near one that DFT was given couldn't be relaxed, or changed too far as it relaxed. The search went on to far references, which take a large shear, or a shift of over 1.2 Å for some atom or 0.56 Å as a root mean square, but any that DFT was given couldn't be relaxed, or changed too far as it relaxed. Of three far references that were found, DFT was given only the one that a learned potential, PET-OMat, chose after relaxing each itself. No value here is the potential's.", "The remaining notes are on the crystal's structure and ground state.", "The ground state's band edges weren't searched for again with spin–orbit coupling, so its gap with that may be too wide.", "Without spin–orbit coupling, a wide gap in r²SCAN of an oxide of Bi is typically within about 10% of the measured edge of absorption."]}, "run_times": {"this_calculation": ["r²SCAN relaxation, 4 runs (39 atoms): from 39 s (72 k-points, 2 steps) to 2.4 min (3×3×3 k-mesh, 23 steps) on 16 vCPUs (AMD EPYC), summing to 6.1 min.", "The learned potential PET-OMat, screening of polarisation-switching paths (39 atoms, 3 paths): 56 s on 4 vCPUs (AMD EPYC).", "r²SCAN single point, 2 runs (39 atoms): 38 s (72 k-points) and 74 s (150 k-points) on 16 vCPUs (AMD EPYC).", "Together these used 2.2 vCPU-hours."]}}